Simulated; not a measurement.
{"reaction": "TaCl5 + SiH4 → Ta(SiH3)Cl4 + HCl", "what": "Silylation in the gas: the SiH3 of SiH4 takes the place of Cl on Ta, and that leaves with its H.", "about": "One reaction of two uncharged molecules in the gas. The first is a precursor for atomic layer or chemical vapour deposition, a fragment of one or the product of its earlier exchanges, and the other a co-reactant, etchant, by-product or radical that it may meet. Such reactions run where doses overlap, and are only analogues of those on a surface. The reaction was listed by rule, so the same pair may react faster in another way, and its molecules may never have been made. Each is taken as a monomer, though some, such as BH3 and many of Al's, dimerise. Formulas show which atoms are joined, and no multiple bonds.", "method": {"program": "PySCF 2.15.1, in Gaussian basis sets with density fitting. Elements beyond Kr have scalar-relativistic core potentials, and lighter ones no relativity.", "search": "The learned potential OrbMol-v2 searched each molecule's shapes, conformers and spins. It sought the path from random guesses with the bonds half made, and by drawing the free molecules together, and followed each saddle down on both sides. Isomers of one complex are taken to interconvert freely.", "structures": "The lowest few forms of each molecule and the lowest path's saddles were relaxed in ωB97X-D3(BJ), in def2-TZVP with def2-SVP on C and H. So were that path's intermediates, and the reactants' complex and the deepest one where the potential binds them by over 34 kJ/mol, in one whole spin. That functional also gave the harmonic vibrations (by finite differences), the dipoles, the Mayer bond orders and the Hirshfeld charges, whose free atoms are spherical, spin-restricted Hartree–Fock ones.", "energies": "Single points on those structures in def2-TZVPD, with no counterpoise correction. ωB97M-V is the main method, and each molecule has the spin that is lowest in it. Open shells are unrestricted, and so is a singlet saddle, pair's complex or molecule with a partly filled d shell, where ωB97X-D3(BJ) finds that lower. Those states were tested for stability only in that functional, from which the others start. The d⁰ molecules of Cr, Ru and Os were tested too, unless a doubt says otherwise, but are taken as open shells only where all four functionals prefer that by 8 kJ/mol or more, since exact exchange favours it. Other singlet molecules are restricted and untested. r²SCAN has no exact exchange, and usually puts barriers too low. Spin–orbit coupling is left out, but for the levels of free O, OH and halogen atoms, which are from separate first-order PBE0 runs in our DFT code.", "CCSD(T)": "On restricted Hartree–Fock orbitals with a frozen core, in def2-TZVPP, plus MP2's change on going to def2-QZVPP. It isn't extrapolated to a complete basis. Transition metals' outer s and p shells, and the d shells of Ga to Br and In to I, are correlated in these valence bases with no counterpoise correction, which overbinds their saddles and complexes (by up to 26 kJ/mol, or 39%, in a few tests in MP2).", "thermal_terms": "Ideal gases at 1 bar, of rigid rotors with unscaled harmonic vibrations, each in one conformer. The entropy of modes under about 100 cm⁻¹ is damped by Grimme's formula. All the methods share these terms.", "rates": "Transition-state theory from the free reactants over each saddle, with Eckart's tunnelling. That is in series with their meeting, as hard spheres 5 Å across, and with the products' parting, by detailed balance with such a meeting (or for a single product, with its falling apart at kT/h). They're forward rates, in the limit of high pressure, with any complex in a steady state. An error of 10 kJ/mol changes one eightfold at 300 °C. The shared entropies' error can be tenfold too, and isn't in the spread."}, "known_errors": ["Against measurements on small molecules, ωB97M-V missed three of our five marks. Its reaction enthalpies are off by 7 kJ/mol on average (8%) in 27 cases with no transition metal, which passed, and by 20 (24%) in 14 with one, which missed. Its 16 rates of abstraction are off threefold on average, which passed. Its 12 other rates are off twentyfold, and their changes between like cases by 106%, which missed. The worst are its only two of transition metals: Ti(NMe2)4 with NH3 is ten million times too slow, for no known reason, and Fe(CO)4 with H2, which changes spin, 20,000 times too fast. Its 20 activation energies are off by 7 kJ/mol (42%), which missed. In that order CCSD(T), which lacks that Ti case, is off by 6%, 16%, elevenfold, eightfold and 21%. Four more cases have no calculated rate. Nearly all the rates are of silanes and germanes, and none is of Mo, W, Ru, Rh or Ir, nor of an exchange between centres, a silylation, an addition to an oxo or a transfer of O.", "In 47 random cases with a rate, most of them small, a separate search from other random starts gave one over ten times higher in 1 (2%), by 300,000 times, and over ten times lower in 2.", "DFT refines only the potential's lowest saddle for a stage, unless that fails. "], "molecules": {"TaCl5": {"spin": "singlet", "reacting_bonds": ["Ta–Cl 2.27 Å, order 1.22"], "charges_e": ["Ta +0.61"], "dipole_D": 0.0, "symmetry_number": 6}, "SiH4": {"spin": "singlet", "reacting_bonds": ["H–Si 1.48 Å, order 0.96"], "dipole_D": 0.0, "symmetry_number": 12}, "Ta(SiH3)Cl4": {"spin": "singlet", "reacting_bonds": ["Ta–Si 2.60 Å, order 0.98"], "charges_e": ["Ta +0.51"], "dipole_D": 0.36, "symmetry_number": 2}, "HCl": {"spin": "singlet", "reacting_bonds": ["H–Cl 1.28 Å, order 0.99"], "dipole_D": 1.26, "symmetry_number": 1}}, "reaction_enthalpy_at_298_K_kJ_mol": {"ωB97M-V": 117.3, "PW6B95-D3(BJ)": 118.9, "PBE0-D3(BJ)": 112.1, "r²SCAN-D4": 127.5, "CCSD(T)": 118.3, "range": "15.4 kJ/mol, 13% of their mean size", "signs": "agree"}, "of_which_zero_point_kJ_mol": -2.3, "reaction_entropy_at_298_K_J_mol_K": 18.9, "ωB97M-V_reaction_free_energy_at_1_bar_kJ_mol": {"100 °C": 110.4, "200 °C": 108.7, "300 °C": 106.9, "400 °C": 105.0}, "paths": [{"whole_spin": "singlet", "tries": 192, "path": "The lowest found. A lower one may exist.", "stages": [{"saddle_between": "the reactants' complex and the products' complex, by descents in DFT", "imaginary_mode_cm-1": "243i", "enthalpy_over_the_free_reactants_at_298_K_kJ_mol": {"ωB97M-V": 146.1, "PW6B95-D3(BJ)": 137.6, "PBE0-D3(BJ)": 126.4, "r²SCAN-D4": 136.6, "CCSD(T)": 145.5, "range": "19.7 kJ/mol, 14% of their mean size", "signs": "agree"}, "of_which_zero_point_kJ_mol": -1.4, "entropy_at_298_K_J_mol_K": -128.8, "parting": ["Ta–Cl 2.81 Å, order 0.39", "H–Si 2.06 Å, order 0.11"], "forming": ["Ta–Si 2.68 Å, order 0.86", "H–Cl 1.36 Å, order 0.72"], "charge_on_the_first_reactants_atoms_e": -0.01, "structure_Å": "Ta 0.00 0.00 0.00; Cl -0.59 -2.05 -0.80; Cl 2.24 -0.37 0.39; Cl 0.35 1.19 -1.89; Cl -2.09 0.88 0.39; Cl -0.44 -1.52 2.32; Si 0.50 1.74 1.98; H -0.06 -0.22 2.30; H 1.72 1.58 2.81; H -0.62 2.25 2.81; H 0.78 2.71 0.88"}]}], "rates": {"°C": [100, 200, 300, 400], "log10_rate_constant_cm3_per_molecule_and_s": {"ωB97M-V": [-33.6, -29.1, -26.1, -23.9], "PW6B95-D3(BJ)": [-32.4, -28.1, -25.3, -23.3], "PBE0-D3(BJ)": [-30.8, -26.9, -24.3, -22.4], "r²SCAN-D4": [-32.2, -28.0, -25.2, -23.2], "CCSD(T)": [-33.5, -29.0, -26.0, -23.9], "range": [2.8, 2.2, 1.8, 1.5]}, "ωB97M-V_log10_chance_per_collision": [-24.2, -19.7, -16.8, -14.7], "ωB97M-V_limited_at_300_°C_by": "a saddle", "ωB97M-V_tunnelling_factor_at_the_highest_saddle": [1.0, 1.0, 1.0, 1.0]}, "run_times": ["search over shapes, conformers and spins, with the learned potential OrbMol-v2, 4 runs (2 to 9 atoms): 10 to 25 s each on 4 vCPUs (AMD EPYC, Intel Xeon).", "ωB97X-D3(BJ) relaxations and vibrations, and single points in four functionals, in PySCF, 2 runs (6 to 9 atoms): 544 to 623 s each on 8 vCPUs (AMD EPYC).", "ωB97X-D3(BJ) relaxations and vibrations, and single points in four functionals, in PySCF, 2 runs (2 to 5 atoms): 8 to 24 s each on 4 vCPUs (AMD EPYC).", "search for a reaction's path, with the learned potential OrbMol-v2, 2 runs (11 atoms): 198 to 280 s each on 16 vCPUs (Intel Xeon).", "ωB97X-D3(BJ) saddle search and vibrations, and single points in four functionals, in PySCF (11 atoms): 2,027 s on 8 vCPUs (AMD EPYC).", "CCSD(T) in a triple-zeta basis, and MP2 in that and a quadruple-zeta one, in PySCF, 3 runs (6 to 11 atoms): 460 to 2,960 s each on 16 vCPUs (AMD EPYC).", "CCSD(T) in a triple-zeta basis, and MP2 in that and a quadruple-zeta one, in PySCF, 2 runs (2 to 5 atoms): 4 to 38 s each on 4 vCPUs (AMD EPYC)."]}